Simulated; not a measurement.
{"property": "nucleation of a metal on a surface: a small cluster, flat against heaped", "metal": "Pd", "atoms": 3, "substrate": "bare RuAl(110)", "series": ["Pd clusters on bare RuAl(110), by the number of atoms", "Clusters of 3 atoms on bare RuAl(110), by the metal", "Clusters of 3 Pd atoms, by the substrate"], "slab": "The slab was cut from the bulk crystal, with 4 atomic layers. The lowest 2 are held at the bulk's places. Its cell has 64 atoms. In r²SCAN+rVV10 this slab is slightly lower with weak magnetic moments, which may be an artefact of the functional.", "method": "Plane-wave PAW DFT, with a dipole correction, a 3×3 k-mesh and 0.15 eV of Gaussian smearing, from which the energies are extrapolated to none. PBEsol (cutoff 420 eV) chose the structures. r²SCAN+rVV10 (450 eV) and RPBE (420 eV) relaxed those again wherever they give a value, with no wider search. All are on r²SCAN+rVV10's lattice. In the DFT code each final energy had a search for lower electronic states with collinear spins, which doesn't try every magnetic order. There is no spin–orbit, zero-point or thermal term, and no vibrations were calculated. The free atom is in each method's lowest state, which needn't be the real atom's.", "search": "The learned potentials PET-MAD-S v1.6.0 and PET-OMat-S v1.0.0 (with D3) and a third one relaxed 370 random, grown and altered starts, and any that split or came within 4.3 Å of its periodic image was dropped. PBEsol at 420 eV on a 2×2 k-mesh shifted off Γ began to relax 10 of their low structures, and went on with 6, of which 4 had the full settings. A potential also chose some of the relaxations' steps, but every structure here ends on DFT's own forces (at most 0.06 eV/Å, or 0.08 in the other relaxed methods).", "definitions": "A cluster is heaped if an atom sits on top of others, or stands over 1.2 Å above one and clearly further from the slab, so an upright one counts. Any other is called flat, and can be tilted, puckered or even three-dimensional. Either may be a saddle. One under which a bond of the slab has parted counts apart, as reacted. Reactions, alloying and defects weren't searched for. But for their difference, the energies are of the lower of flat and heaped, and a positive binding is a gain.", "known_errors": "This method missed our own marks against measurements. In r²SCAN+rVV10, dimers' binding on metals had a median error of 47% (0.09 eV; always guessing the measured median gives 34%), too strong in 6 of 14, with the right sign in 10 of 11 changes over 0.1 eV. Lone atoms' binding, nearly all on metals, had a median error of 26% (0.53 eV; always guessing the measured median gives 15%), too strong in 21 of 26, with the right sign in 48 of 62 changes over 0.1 eV. Whether the flat cluster of six is the lower gave the observed wetting in 50 of 59 pairs, and wrongly said 'wets' in 9 and 'does not wet' in 0, while guessing that metals alone are wetted gets 50. No nitride, silica or passivated face was among these. A search of twice the effort from another seed, on 25 random pairs of this sort, ended over 0.1 eV lower for 8 of 129 structures and as much higher for 1 (by at most 1.2 eV, or 11% of that one's binding against free atoms). It found 6 forms that the first hadn't, and missed 3. With a denser mesh (and a metal one layer thicker) or a wider sheet, the binding per atom of 12 clusters of four against free atoms moved by at most 0.09 eV (2%). Heaped less flat moved by at most 0.11 eV (10% of its mean size), but for one case whose new search missed the lowest heap, by 2.0 eV.", "doubts": ["Bulk Pd is magnetic in r²SCAN+rVV10 and RPBE, which the real metal isn't.", "Some of these results are doubtful; see the notes after them."], "energies_eV": {"binding per atom, against lone adatoms": {"PBEsol": 0.12, "r²SCAN+rVV10": 0.08, "RPBE": 0.02}, "binding of the last atom, against a lone adatom": {"PBEsol": 0.29, "r²SCAN+rVV10": 0.15, "RPBE": 0.07}, "energy per atom over the bulk metal": {"PBEsol": 0.03, "r²SCAN+rVV10": 0.06, "RPBE": -0.19}, "binding per atom, against free atoms": {"PBEsol": 4.42, "r²SCAN+rVV10": 4.38, "RPBE": 3.28}}, "agreement_on_the_sign": {"binding per atom, against lone adatoms": "too close to tell, as a value is within 0.04 eV of zero"}, "forms_not_found": {"heaped": "Of the heaped structures that PBEsol followed, 1 became flat."}, "structures_in_PBEsol": {"surface_cell_ang": [[11.91, 0.0], [-5.95, 8.42]], "flat": {"shape": "a line", "raised_atoms": 0, "distances_between_neighbours_ang": [2.66, 2.66], "each_atom's_nearest_in_the_slab_ang": ["Al 2.40, Al 2.45, Ru 2.71, Ru 2.71", "Ru 2.57, Ru 2.57, Al 2.80, Al 2.80", "Al 2.40, Al 2.45, Ru 2.71, Ru 2.71"], "heights_over_the_clean_slab's_highest_atom_but_H_ang": [1.79, 1.99, 1.79], "largest_move_of_a_slab_atom_but_H_ang": 0.19, "bader_charge_e": -1.86, "atoms'_Hirshfeld_moments_muB": [0.0, 0.0, 0.0], "moment_of_the_cell_muB": 0.0, "work_function_eV": 4.49, "binding_within_the_cluster_lifted_off_and_frozen_eV": 2.61, "binding_of_that_frozen_cluster_to_the_slab_eV": 10.65, "distance_to_its_periodic_image_ang": 5.0, "atoms_from_its_middle_ang": ["Pd 1.58 2.13 -0.07", "Pd 0.00 0.00 0.14", "Pd -1.58 -2.13 -0.07"], "nearest_slab_atoms_ang": ["Al 3.12 2.21 -1.91", "Al -3.12 -2.21 -1.91", "Al 0.14 -2.01 -1.81", "Al -0.14 2.01 -1.81", "Ru 1.66 0.07 -1.83", "Ru -1.66 -0.07 -1.83", "Ru 1.37 4.16 -1.85", "Ru -1.37 -4.16 -1.85"]}}, "lone_adatom": {"binding_against_the_free_atom_eV": {"PBEsol": 4.29, "r²SCAN+rVV10": 4.31, "RPBE": 3.26}, "in_PBEsol": {"each_atom's_nearest_in_the_slab_ang": ["Al 2.40, Al 2.40, Ru 2.72, Ru 2.72"], "heights_over_the_clean_slab's_highest_atom_but_H_ang": [1.79], "largest_move_of_a_slab_atom_but_H_ang": 0.11, "bader_charge_e": -0.79, "atoms'_Hirshfeld_moments_muB": [0.0], "moment_of_the_cell_muB": 0.0, "work_function_eV": 4.54}}, "free_atom's_unpaired_electrons": {"PBEsol": 0.0, "r²SCAN+rVV10": 0.0, "RPBE": 0.0}, "bulk_metal_cohesive_energy_eV": {"PBEsol": 4.44, "r²SCAN+rVV10": 4.44, "RPBE": 3.09}, "clean_slab_in_PBEsol": {"work_function_eV": 4.78}, "other_runs": "Those of the lone adatom, the clean slab and the other references are in this pair's record of two atoms, and each smaller cluster's in its own.", "notes_on_the_results": {"doubts": ["The program questioned the state or energy of the lone adatom in r²SCAN+rVV10 (lower_energy_magnetic_state), the flat cluster of 2 in r²SCAN+rVV10 (lower_energy_magnetic_state) and the clean slab in r²SCAN+rVV10 (lower_energy_magnetic_state).", "The clean slab is magnetic in r²SCAN+rVV10, which may be an artefact, and the energies there include whatever of that magnetism the metal quenches."]}, "run_times": ["relaxations with a learned potential, and not DFT, 3 runs (67 atoms): 1 to 10 s each on one shared H100.", "search for a cluster's structures on the learned potential PET-MAD-S v1.6.0 (67 atoms): 247 s on 8 vCPUs (Intel Xeon).", "search for a cluster's structures on the learned potential PET-OMat-S v1.0.0 (67 atoms): 220 s on 8 vCPUs (AMD EPYC).", "PBEsol points of a first look at a cluster, in the DFT code, 4 runs (67 atoms): 9 to 11 s each on one H100.", "PBEsol points of a first look at a cluster (first steps chosen on PET-MAD-S v1.6.0, corrected to them), in the DFT code, 2 runs (67 atoms): 16 to 18 s each on one H100.", "PBEsol points of a first look at a cluster (first steps chosen on PET-OMat-S v1.0.0, corrected to them), in the DFT code, 4 runs (67 atoms): 15 to 18 s each on one H100.", "PBEsol points that relax a cluster (first steps chosen on PET-OMat-S v1.0.0, corrected to them), in the DFT code (67 atoms): 49 s on one H100.", "PBEsol points that relax a cluster, with the search for lower states (first steps chosen on PET-OMat-S v1.0.0, corrected to them), in the DFT code, 2 runs (67 atoms): 23 to 30 s each on one H100.", "PBEsol points that relax a cluster, with the search for lower states, in the DFT code (67 atoms): 18 s on one H100.", "PBEsol points that relax a cluster, with the search for lower states (first steps chosen on PET-MAD-S v1.6.0, corrected to them), in the DFT code (67 atoms): 26 s on one H100.", "r²SCAN+rVV10 points that relax a cluster, with the search for lower states (first steps chosen on PET-OMat-S v1.0.0, corrected to them), in the DFT code (67 atoms): 41 s on one H100.", "RPBE points that relax a cluster, with the search for lower states (first steps chosen on PET-OMat-S v1.0.0, corrected to them), in the DFT code (67 atoms): 33 s on one H100.", "PBEsol single points of a cluster lifted off its slab, with the search for lower states, in the DFT code (3 atoms): 10 s on one H100."]}